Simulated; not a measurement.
{"material": "P-62m TaN(11-20) on Pm-3m BaZrO₃(100)", "family": "metals on semiconductors and insulators", "design": {"substrate": "BaZrO3", "film": "TaN", "fit": 1}, "method": "One abrupt interface between two stoichiometric slabs in vacuum, at 0 K, with the film strained to the substrate. Indices are on the axes of each space group's standard setting. Each crystal was relaxed beforehand in r²SCAN+rVV10 in VASP. The learned potential PET-MAD ranked its faces and endings, and with D3 chose the arrangement, and but for magnetic metals and some other magnets set the film's thinning and inner displacements and each slab's far face, which DFT holds as they are. r²SCAN+rVV10 in our DFT code (PAW, 480 eV, dipole correction) relaxed up to 6 Å on each side of the interface, and the same atoms of each slab alone, for up to three pairs of endings. The values are those of the pair with the highest work of separation less the cost of its two cuts, which is the potential's less what the bare slabs gain in DFT. That pair's bare film is then compared, by its shape, with a table, made once beforehand, of the substrates that this library's calculations relaxed for the same cut of its face. Here the most like of them lies clearly above the lowest in a cell that tiles this one, of those with no more paired anions. So the film is also started from that lowest slab, strained to fit, and relaxed and run in the same way as the search's. It ends 0.34 J/m² lower, so the work of separation, the film's bare levels and the dipole are that film's. Band edges are those of the unstrained bulk crystals in HSE06, plus any spin–orbit shift, lined up by the atoms' potentials in each slab's middle, and followed to the interface along any field there. The spin–orbit shifts of BaZrO₃ are from r²SCAN in VASP.", "check_against_measurements": {"summary": "The barriers were compared with published measurements on 249 pairs, whatever face was measured and with a pair's two barriers related by its measured gap, and were 0.45 eV off for electrons and 0.53 for holes (root mean square), with the largest misses on wide gaps. Their differences between two substrates under one metal beat predicting none, though for electrons only narrowly without the gaps of over 5 eV, but those between two metals on one substrate didn't: they were 0.44 eV off against 0.38, though 70% of those measured at 0.2 eV or more had the right sign. The works were compared with those of 62 pairs, mostly from liquid drops on ceramics or glass and then raised by 28% (the median by which the solid metals' calculated surface energies exceed their liquids' measured surface tensions), and were 0.76 J/m² too high on average, most of all on nitrides, SiC and diamond, and their differences were worse than predicting none (1.04 against 0.54 J/m²). The dipole is unchecked. Where two metals' barriers were calculated to differ by 0.65 eV or more, the measured difference was typically a third of that, so a ranking of metals is the calculation's, and may not hold in real contacts. The 25 electron barriers that were calculated at 0.6 eV or less, with 1.5 eV or more for holes, were 0.5 eV too low on average. About a fifth of the library was added after this comparison: most of its magnets, ordered alloys and semimetals, every crystal of over 24 atoms, and those with Pr, Nd or a noble gas. Eleven electron barriers with those metals, seven of them Cr's, were then 0.77 eV off, or 0.43 without Cr on BN, which was 2.2 eV too low. Three more were stopped unfinished.", "properties": {"electron barrier": {"bar": "missed, with an error in a change of substrate of 0.63 eV, against a bar of 0.40 and 1.31 for predicting no change", "least_change_taken_as_resolved": "0.65 eV"}, "hole barrier": {"bar": "missed, with an error in a change of substrate of 0.80 eV, against a bar of 0.40 and 1.71 for predicting no change", "least_change_taken_as_resolved": "0.8 eV"}}, "failed": {"a barrier's change between two metals on one substrate": "an error of 0.44 eV, against a bar of 0.40 and 0.38 for predicting no change", "work of separation": "an error in a change of 1.04 J/m², against a bar of 0.45 and 0.54 for predicting no change"}}, "known_limit": "Against measurements of liquid metals on crystals with a gap, this method's works of separation did worse than predicting no change. They are those of ideal, clean faces, and can be many times the measured ones, above all on diamond, SiC and nitrides.", "warnings": ["Nothing tests how far the two crystals would react in time, or whether this interface could be grown. Other faces, endings or oxygen contents can give very different values."], "caution": "Some of these results are doubtful; see the notes after them.", "substrate": {"formula": "BaZrO3", "space_group": "Pm-3m", "lattice_lengths_A": [4.195, 4.195, 4.195], "face": "(100)", "cells_in_the_ending": 1, "outer_planes_before_relaxing": "ZrO₂, BaO at 2.1 Å", "on_the_relaxed_bare_face": "each element's outermost atom lies at a depth of 0.0 Å for O, 0.0 Å for Zr and 1.9 Å for Ba", "hse06_gap_eV": 4.68, "r2scan_rvv10_gap_without_spin_orbit_coupling_eV": 3.74, "spin_orbit_coupling_included": true, "bare_ionisation_energy_eV": 6.45, "bare_electron_affinity_eV": 1.77}, "film": {"formula": "TaN", "space_group": "P-62m", "lattice_lengths_A": [5.193, 5.193, 2.905], "face": "(11-20)", "cells_in_the_ending": 1, "outer_planes_before_relaxing": "N₂, N at 0.5 Å, Ta₃ at 1.0 Å, N₂ at 2.6 Å", "on_the_relaxed_bare_face": "each element's outermost atom lies at a depth of 0.0 Å for N and 0.6 Å for Ta", "note": "The lattice lengths are the unstrained crystal's, and the bare levels the strained film's.", "bare_work_function_eV": 5.1}, "fit": "2 cells of TaN(11-20) on 3 of BaZrO₃(100), with [0001] along [011], in 52.8 Å² and 135 atoms; the film is strained by +2.1% and −1.1% in the plane and +0.1% along its normal", "values": {"electron_barrier_eV": 2.09, "hole_barrier_eV": 2.59, "work_of_separation_J_per_m2": null, "shortest_distance_across_A": 1.85, "interface_dipole_eV": 1.25}, "standard_errors": {}, "definitions": {"electron_barrier_eV": "The substrate's conduction edge less the Fermi level.", "hole_barrier_eV": "The Fermi level less the substrate's valence edge.", "work_of_separation_J_per_m2": "The energy to part the interface into two relaxed slabs, with the film still strained.", "shortest_distance_across_A": "The shortest distance between an atom of the substrate and one of the film.", "interface_dipole_eV": "How far joining raises the film's levels against the substrate's, from where a common vacuum level puts them."}, "search": ["BaZrO₃ ends, before relaxing and in one cell of its face, in ZrO₂, BaO at 2.1 Å", "TaN ends, before relaxing and in one cell of its face, in N₂, N at 0.5 Å, Ta₃ at 1.0 Å, N₂ at 2.6 Å"], "other_endings": ["with BaZrO₃ ending in BaO, ZrO₂ at 2.1 Å, the search's own cells rank 0.55 J/m² behind in the same DFT, and that pair was taken no further"], "bonding": "shortest distance across 1.85 Å (Ta–O, the film's atom first); contacts within 1.17 times their covalent radii and 0.7 Å of both atoms' shortest: Ta–O 1.9 per nm² at 1.85 Å, N–Zr 5.7 per nm² at 2.27–2.51 Å", "structure": {"cell_A": [[4.195, 4.195, 0.0], [-8.389, 4.195, 0.0], [0.0, 0.0, 46.08]], "symbols": "Ba O Zr O O Ba O Zr O O Ba O Zr O O Ba O Zr O O Ba O Zr O O Ba O Zr O O Ba O Zr O O Ba O Zr O O Ba O Zr O O Ba O Zr O O Ba O Zr O O Ba O Zr O O Ba O Zr O O Ba O Zr O O Ba O Zr O O Ta Ta Ta N N N Ta Ta Ta N N N Ta Ta Ta N N N Ta Ta Ta N N N Ta Ta Ta N N N Ta Ta Ta N N N Ta Ta Ta N N N Ta Ta Ta N N N Ta Ta Ta N N N Ta Ta Ta N N N", "substrate_atoms": 75, "positions_from_the_learned_potential_A": [[-4.19, 4.2, 6.87], [-2.11, 6.29, 6.72], [-2.1, 6.29, 8.76], [-4.2, 6.29, 8.78], [-2.1, 4.19, 8.78], [-4.19, 4.19, 10.93], [-2.1, 6.29, 10.91], [-2.1, 6.29, 13.0], [-4.19, 6.29, 13.0], [-2.1, 4.19, 13.0], [-4.19, 4.19, 15.09], [-2.1, 6.29, 15.09], [-2.1, 6.29, 17.19], [-4.19, 6.29, 17.19], [-2.1, 4.19, 17.19], [-4.19, 4.19, 19.29], [-2.1, 6.29, 19.29], [-2.11, 6.3, 21.37], [-4.2, 6.29, 21.37], [-2.12, 4.2, 21.41], [-4.22, 4.16, 23.5], [-2.1, 6.44, 23.49], [-2.12, 6.08, 25.51], [-4.21, 6.28, 25.4], [-2.1, 4.14, 25.32], [-8.38, 4.2, 6.87], [2.09, 2.09, 6.72], [-6.29, 6.29, 8.76], [-0.0, 2.09, 8.78], [-6.29, 4.19, 8.78], [-4.19, 8.39, 10.93], [-6.29, 6.29, 10.91], [2.1, 2.1, 13.0], [0.0, 2.1, 13.0], [-6.29, 4.19, 13.0], [0.0, 0.0, 15.09], [2.1, 2.1, 15.09], [2.1, 2.1, 17.19], [0.0, 2.1, 17.19], [-6.29, 4.19, 17.19], [0.0, 0.0, 19.29], [2.1, 2.1, 19.29], [-6.29, 6.29, 21.37], [0.01, 2.11, 21.35], [-6.29, 4.2, 21.32], [0.02, 0.03, 23.5], [-6.3, 6.17, 23.5], [2.09, 2.31, 25.52], [0.03, 2.09, 25.43], [-6.36, 4.22, 25.86], [0.01, 4.2, 6.87], [-2.11, 2.09, 6.72], [-2.1, 2.1, 8.76], [-0.0, 6.29, 8.78], [2.1, 4.19, 8.78], [0.0, 4.19, 10.93], [-2.1, 2.1, 10.91], [-2.1, 2.1, 13.0], [-0.0, 6.29, 13.0], [2.1, 4.19, 13.0], [0.0, 4.19, 15.09], [-2.1, 2.1, 15.09], [-2.1, 2.1, 17.19], [-0.0, 6.29, 17.19], [2.1, 4.19, 17.19], [0.0, 4.19, 19.29], [-2.1, 2.1, 19.29], [-2.1, 2.1, 21.39], [-0.0, 6.27, 21.37], [2.12, 4.18, 21.4], [-0.0, 4.19, 23.46], [-2.07, 2.09, 23.46], [-2.11, 2.09, 25.56], [-0.02, 6.29, 25.4], [2.13, 4.24, 25.32], [-0.92, 5.1, 39.36], [-6.17, 4.07, 38.98], [0.13, 1.96, 38.97], [-6.16, 6.16, 39.13], [-4.13, 4.12, 38.16], [0.19, 4.0, 38.15], [-6.17, 6.16, 36.73], [-0.93, 3.02, 36.56], [-5.11, 3.01, 36.57], [-0.92, 5.11, 36.01], [1.03, 3.16, 35.61], [-4.97, 4.96, 35.61], [-0.92, 5.11, 34.02], [-6.16, 4.06, 34.0], [0.13, 1.97, 34.0], [-6.16, 6.16, 33.45], [-4.25, 4.23, 32.97], [0.31, 3.9, 32.97], [-6.15, 6.17, 31.41], [-0.92, 3.02, 31.39], [-5.17, 3.05, 31.39], [-0.9, 5.12, 30.82], [1.0, 3.17, 30.35], [-4.92, 4.98, 30.45], [-0.98, 5.14, 28.79], [-6.32, 4.21, 27.71], [0.03, 2.08, 28.72], [-6.21, 6.28, 28.02], [-4.3, 4.28, 27.93], [0.25, 3.96, 27.92], [-3.01, 3.01, 39.36], [-4.07, 6.16, 38.98], [2.23, 4.06, 38.97], [-4.06, 8.26, 39.13], [-2.03, 6.22, 38.16], [-1.91, 1.9, 38.15], [-4.07, 8.26, 36.73], [1.17, 5.12, 36.56], [-3.01, 5.11, 36.57], [-3.02, 3.01, 36.01], [-1.07, 1.06, 35.61], [-2.87, 7.06, 35.61], [-3.02, 3.01, 34.02], [-4.06, 6.16, 34.0], [2.22, 4.06, 34.0], [-4.07, 8.26, 33.45], [-2.15, 6.32, 32.97], [-1.79, 1.8, 32.97], [-4.07, 8.24, 31.38], [1.18, 5.12, 31.39], [-3.02, 5.11, 31.42], [-3.04, 3.01, 30.83], [-1.1, 1.12, 30.35], [-2.87, 6.98, 30.43], [-3.06, 3.1, 28.82], [-4.07, 6.15, 28.81], [2.16, 4.14, 28.74], [-4.1, 8.33, 28.24], [-2.21, 6.34, 27.76], [-1.86, 1.87, 27.82]], "relaxed_positions_A": [[-4.19, 4.2, 6.87], [-2.11, 6.29, 6.72], [-2.1, 6.29, 8.76], [-4.2, 6.29, 8.78], [-2.1, 4.19, 8.78], [-4.19, 4.19, 10.93], [-2.1, 6.29, 10.91], [-2.1, 6.29, 13.0], [-4.19, 6.29, 13.0], [-2.1, 4.19, 13.0], [-4.19, 4.19, 15.09], [-2.1, 6.29, 15.09], [-2.1, 6.29, 17.19], [-4.19, 6.29, 17.19], [-2.1, 4.19, 17.19], [-4.19, 4.19, 19.29], [-2.1, 6.29, 19.29], [-2.1, 6.3, 21.37], [-4.19, 6.29, 21.38], [-2.11, 4.2, 21.43], [-4.22, 4.15, 23.5], [-2.1, 6.47, 23.49], [-2.11, 6.09, 25.5], [-4.2, 6.28, 25.42], [-2.09, 4.14, 25.3], [-8.38, 4.2, 6.87], [2.09, 2.09, 6.72], [-6.29, 6.29, 8.76], [-0.0, 2.09, 8.78], [-6.29, 4.19, 8.78], [-4.19, 8.39, 10.93], [-6.29, 6.29, 10.91], [2.1, 2.1, 13.0], [0.0, 2.1, 13.0], [-6.29, 4.19, 13.0], [0.0, 0.0, 15.09], [2.1, 2.1, 15.09], [2.1, 2.1, 17.19], [0.0, 2.1, 17.19], [-6.29, 4.19, 17.19], [0.0, 0.0, 19.29], [2.1, 2.1, 19.29], [-6.28, 6.28, 21.37], [0.01, 2.11, 21.36], [-6.29, 4.19, 21.31], [0.02, 0.03, 23.51], [-6.3, 6.15, 23.5], [2.1, 2.27, 25.52], [0.03, 2.07, 25.46], [-6.34, 4.21, 25.9], [0.01, 4.2, 6.87], [-2.11, 2.09, 6.72], [-2.1, 2.1, 8.76], [-0.0, 6.29, 8.78], [2.1, 4.19, 8.78], [0.0, 4.19, 10.93], [-2.1, 2.1, 10.91], [-2.1, 2.1, 13.0], [0.0, 6.29, 13.0], [2.1, 4.19, 13.0], [0.0, 4.19, 15.09], [-2.1, 2.1, 15.09], [-2.1, 2.1, 17.19], [0.0, 6.29, 17.19], [2.1, 4.19, 17.19], [0.0, 4.19, 19.29], [-2.1, 2.1, 19.29], [-2.09, 2.09, 21.39], [-0.0, 6.27, 21.38], [2.12, 4.18, 21.4], [0.01, 4.18, 23.47], [-2.08, 2.05, 23.47], [-2.1, 2.08, 25.55], [-0.01, 6.28, 25.44], [2.13, 4.22, 25.38], [-0.94, 5.15, 39.35], [-6.19, 4.11, 38.96], [0.11, 2.01, 38.96], [-6.19, 6.2, 39.11], [-4.16, 4.17, 38.15], [0.16, 4.04, 38.14], [-6.19, 6.21, 36.72], [-0.95, 3.06, 36.55], [-5.14, 3.06, 36.55], [-0.95, 5.16, 35.99], [1.0, 3.21, 35.59], [-4.99, 5.01, 35.59], [-0.95, 5.16, 34.0], [-6.19, 4.1, 33.98], [0.1, 2.01, 33.98], [-6.19, 6.2, 33.43], [-4.27, 4.27, 32.96], [0.28, 3.94, 32.96], [-6.16, 6.22, 31.4], [-0.93, 3.05, 31.38], [-5.19, 3.1, 31.36], [-0.93, 5.17, 30.86], [0.97, 3.2, 30.34], [-4.92, 5.01, 30.41], [-0.97, 5.19, 28.83], [-6.27, 4.16, 27.76], [0.02, 2.09, 28.67], [-6.23, 6.29, 28.03], [-4.26, 4.33, 27.88], [0.21, 3.98, 27.9], [-3.04, 3.05, 39.35], [-4.1, 6.21, 38.96], [2.2, 4.1, 38.96], [-4.09, 8.3, 39.11], [-2.06, 6.27, 38.15], [-1.93, 1.95, 38.14], [-4.1, 8.3, 36.72], [1.14, 5.16, 36.55], [-3.04, 5.15, 36.55], [-3.05, 3.06, 35.99], [-1.1, 1.11, 35.59], [-2.9, 7.1, 35.59], [-3.04, 3.06, 34.0], [-4.09, 6.2, 33.98], [2.2, 4.11, 33.98], [-4.09, 8.3, 33.43], [-2.18, 6.37, 32.96], [-1.82, 1.85, 32.96], [-4.11, 8.27, 31.38], [1.17, 5.15, 31.38], [-3.04, 5.15, 31.41], [-3.06, 3.06, 30.87], [-1.11, 1.16, 30.35], [-2.89, 7.01, 30.4], [-3.1, 3.12, 28.85], [-4.09, 6.2, 28.78], [2.14, 4.17, 28.72], [-4.13, 8.35, 28.21], [-2.21, 6.33, 27.75], [-1.89, 1.92, 27.83]], "largest_force_eV_per_A": 0.057}, "notes_on_the_results": {"warnings": ["Alone, the slab of TaN has rearranged, moving an atom of Ta by 1.5 Å. Its bare levels are that slab's, and the work is measured against it.", "The joined cell is the search's own, and wasn't started again from the lower bare film, so it may not be the lowest. A lower one would have a higher work, and could have another line-up and dipole.", "The comparison with measurements had each search's own bare slabs and joined cell, so it doesn't test a work that is found this way."], "why_null": "Values of work_of_separation_J_per_m2 that aren't known to be sound are left out."}, "run_times": ["structure search with the learned potential PET-MAD and D3 (135 atoms): 260 s on 16 vCPUs (Intel Xeon).", "r²SCAN+rVV10 potentials and edges of a bulk crystal in our DFT code (5 atoms): 5 s on 16 vCPUs (AMD EPYC).", "HSE06 band edges of a bulk crystal in our DFT code (5 atoms): 5 s on 16 vCPUs (AMD EPYC).", "r²SCAN+rVV10 relaxation of a slab in our DFT code, 5 runs (60 to 135 atoms): 20 to 894 s each on 16 vCPUs (AMD EPYC, Intel Xeon).", "r²SCAN+rVV10 single point of a slab in our DFT code, 5 runs (60 to 135 atoms): 41 to 302 s each on 16 vCPUs (AMD EPYC).", "r²SCAN+rVV10 relaxation of the film that starts from the table's slab in our DFT code (60 atoms): 66 s on 16 vCPUs (Intel Xeon).", "r²SCAN+rVV10 single point of the film that starts from the table's slab in our DFT code (60 atoms): 67 s on 16 vCPUs (Intel Xeon).", "HSE06 band edges of BaZrO₃, at listed points and over the zone, in our DFT code (5 atoms): 13 s on 16 vCPUs (AMD EPYC)."]}